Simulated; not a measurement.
{"step": "CH3C(CH2)OH* → CH3C(CH)OH* + H*", "face": "Pt(111)", "method": "r²SCAN+rVV10 single points in two plane-wave PAW programs, our DFT code and VASP 6.6.1 (at 600 eV, mostly on its GW or hard potentials, with real-space projectors and from a rough start in RPBE), on a saddle and the minima on its two sides, as rev-vdW-DF2 made them from a learned potential's path. They share the slab of 76 atoms, the k-mesh and the smearing. Both values are without spin, so that they can be compared. rev-vdW-DF2 found no moment at the saddle, though r²SCAN may have a lower, magnetic state. The minima needn't be the lowest states of the reactants and products, and a star marks what is adsorbed. This tests the programs, and says nothing of the functional's own error.", "bonded": {"before": "C to 1 Pt (×2)", "top": "C to 2 Pt; H to 1 Pt; C to 1 Pt", "after": "C to 2 Pt; H to 2 Pt; C to 1 Pt"}, "top_above_the_minimum_before_it_eV": {"our DFT code": 0.594, "VASP": 0.6, "difference": "0.006 eV, 1.0% of their mean size"}, "top_above_the_minimum_after_it_eV": {"our DFT code": 0.63, "VASP": 0.635, "difference": "0.005 eV, 0.8% of their mean size"}, "run_times": ["r²SCAN+rVV10 single point on a slab in our DFT code, with a search for lower electronic states, 3 runs (86 atoms): 263 to 749 s each on 16 vCPUs (AMD EPYC, Intel Xeon)."]}